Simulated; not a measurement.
{"material": "P6₃/mmc SrIn₂P₂(10-10) on Pm-3m SrZrO₃(110)", "family": "junctions of semiconductors and insulators", "design": {"substrate": "SrZrO3 Pm-3m", "film": "SrIn2P2", "fit": 1}, "method": "One abrupt interface between two stoichiometric slabs in vacuum, at 0 K, with the film strained to the substrate. Indices are on the axes of each space group's standard setting. Each crystal was relaxed beforehand in r²SCAN+rVV10 in VASP. The learned potential PET-MAD ranked its faces and endings, and with D3 chose the arrangement, and but for magnetic metals and some other magnets set the film's thinning and inner displacements and each slab's far face, which DFT holds as they are. r²SCAN+rVV10 in our DFT code (PAW, 480 eV, dipole correction) relaxed up to 6 Å on each side of the interface, and the same atoms of each slab alone, for up to three pairs of endings. The values are those of the pair with the highest work of separation less the cost of its two cuts, which is the potential's less what the bare slabs gain in DFT. Band edges are those of the unstrained bulk crystals in HSE06, plus any spin–orbit shift from r²SCAN in VASP, lined up by the atoms' potentials in each slab's middle, and followed to the interface along any field there.", "check_against_measurements": {"summary": "The valence offsets were compared with published measurements on 103 pairs, whatever face was measured, and the conduction offsets on 40, many of them derived from measured gaps. They were 0.91 and 0.93 eV off (root mean square). Half of the valence offsets were within 0.38 eV, but 19 missed by over 1 eV, and the worst by 3.9 eV. Sorted afterwards, those with a face that is said to be made neutral by a partly filled plane, or with a warning of a field, did no better than predicting no change, and those with a gap of over 6 eV were about 1.2 eV off. The work and the dipole are unchecked. About a fifth of the library was added after this comparison: most of its magnets, ordered alloys and semimetals, every crystal of over 24 atoms, and those with Pr, Nd or a noble gas.", "properties": {"valence offset": {"bar": "missed, with a mean error in a change of 0.92 eV, against a bar of 0.35 and 1.76 for predicting no change", "least_change_taken_as_resolved": "0.95 eV"}, "conduction offset": {"bar": "missed, with a mean error in a change of 0.70 eV, against a bar of 0.35 and 1.42 for predicting no change", "least_change_taken_as_resolved": "0.95 eV"}}}, "warnings": ["Nothing tests how far the two crystals would react in time, or whether this interface could be grown. Other faces, endings or oxygen contents can give very different values."], "caution": "Some of these results are doubtful; see the notes after them.", "substrate": {"formula": "SrZrO3", "space_group": "Pm-3m", "lattice_lengths_A": [4.14, 4.14, 4.14], "face": "(110)", "cells_in_the_ending": 1, "outer_planes_before_relaxing": "O, SrZrO at 1.5 Å, O₂ at 2.9 Å (the cut goes through a plane of O₂, and leaves it partly filled, with O)", "on_the_relaxed_bare_face": "each element's outermost atom lies at a depth of 0.0 Å for O, 0.9 Å for Sr and 0.9 Å for Zr", "hse06_gap_eV": 4.85, "r2scan_rvv10_gap_without_spin_orbit_coupling_eV": 3.9, "spin_orbit_coupling_included": true, "bare_ionisation_energy_eV": 7.04, "bare_electron_affinity_eV": 2.19}, "film": {"formula": "SrIn2P2", "space_group": "P6_3/mmc", "lattice_lengths_A": [4.108, 4.108, 17.88], "face": "(10-10)", "cells_in_the_ending": 1, "outer_planes_before_relaxing": "In₂, P₂ at 1.2 Å, Sr₂ at 2.4 Å", "on_the_relaxed_bare_face": "each element's outermost atom lies at a depth of 0.0 Å for In, 0.5 Å for P and 1.8 Å for Sr", "note": "The lattice lengths are the unstrained crystal's, and the bare levels the strained film's.", "hse06_gap_eV": 1.0, "r2scan_rvv10_gap_without_spin_orbit_coupling_eV": 0.78, "spin_orbit_coupling_included": true, "bare_ionisation_energy_eV": 3.23, "bare_electron_affinity_eV": 2.23}, "fit": "1 cell of SrIn₂P₂(10-10) on 3 of SrZrO₃(110), with [1-210] along [001], in 72.7 Å² and 175 atoms; the film is strained by +0.8% and −1.8% in the plane and +0.3% along its normal", "values": {"valence_offset_eV": 4.03, "conduction_offset_eV": 0.18, "work_of_separation_J_per_m2": 0.81, "shortest_distance_across_A": 2.15, "interface_dipole_eV": 0.22, "alignment": "staggered (type II), with the lower conduction edge in SrZrO₃ and the higher valence edge in SrIn₂P₂"}, "standard_errors": {}, "definitions": {"valence_offset_eV": "The film's valence edge less the substrate's.", "conduction_offset_eV": "The film's conduction edge less the substrate's.", "work_of_separation_J_per_m2": "The energy to part the interface into two relaxed slabs, with the film still strained.", "shortest_distance_across_A": "The shortest distance between an atom of the substrate and one of the film.", "interface_dipole_eV": "How far joining raises the film's levels against the substrate's, from where a common vacuum level puts them."}, "search": ["the learned potential PET-MAD, with D3's dispersion, relaxed 32 placings, and has a work of separation of 0.83 J/m² for this one", "SrZrO₃ ends, before relaxing and in one cell of its face, in O, SrZrO at 1.5 Å, O₂ at 2.9 Å (the cut goes through a plane of O₂, and leaves it partly filled, with O)", "SrIn₂P₂ ends, before relaxing and in one cell of its face, in In₂, P₂ at 1.2 Å, Sr₂ at 2.4 Å"], "other_endings": [], "bonding": "shortest distance across 2.15 Å (In–O, the film's atom first); contacts within 1.17 times their covalent radii and 0.7 Å of both atoms' shortest: In–O 1.4 per nm² at 2.15 Å, Sr–O 2.8 per nm² at 2.42–2.48 Å, P–Zr 1.4 per nm² at 3.06 Å, P–Sr 2.8 per nm² at 3.10–3.22 Å, In–Zr 1.4 per nm² at 3.68 Å", "structure": {"cell_A": [[4.14, 0.0, 0.0], [0.0, 17.564, 0.0], [0.0, 0.0, 60.48]], "symbols": "O Sr Zr O O O Sr Zr O O O Sr Zr O O O Sr Zr O O O Sr Zr O O O Sr Zr O O O Sr Zr O O O Sr Zr O O O Sr Zr O O O Sr Zr O O O Sr Zr O O O Sr Zr O O O Sr Zr O O O Sr Zr O O O Sr Zr O O O Sr Zr O O O Sr Zr O O O Sr Zr O O O Sr Zr O O O Sr Zr O O O Sr Zr O O In In P P Sr Sr In In P P In In P P Sr Sr In In P P In In P P Sr Sr In In P P In In P P Sr Sr In In P P In In P P Sr Sr In In P P In In P P Sr Sr In In P P In In P P Sr Sr P P In In", "substrate_atoms": 105, "positions_from_the_learned_potential_A": [[2.07, 4.83, 7.39], [0.0, 0.12, 8.25], [2.07, 3.13, 8.31], [0.0, 2.68, 8.1], [2.07, 1.16, 9.47], [2.07, 4.01, 10.07], [4.14, 3.08, 11.35], [2.07, 0.03, 11.14], [0.0, 17.47, 11.18], [2.07, 4.39, 12.66], [2.07, 1.46, 12.66], [0.0, 0.0, 14.12], [2.07, 2.93, 14.12], [0.0, 2.93, 14.12], [2.07, 1.46, 15.59], [2.07, 4.39, 15.59], [0.0, 2.93, 17.05], [2.07, 0.0, 17.05], [0.0, 0.0, 17.05], [2.07, 4.39, 18.51], [2.07, 1.46, 18.51], [0.0, 0.0, 19.98], [2.07, 2.93, 19.98], [0.0, 2.93, 19.98], [2.07, 1.46, 21.44], [2.07, 4.39, 21.44], [0.0, 3.04, 22.78], [2.08, 0.0, 22.9], [0.01, 17.53, 22.9], [2.08, 4.04, 24.06], [2.06, 1.06, 24.67], [4.11, 17.51, 25.64], [2.08, 2.95, 25.68], [4.14, 2.81, 25.48], [1.99, 4.45, 26.99], [2.07, 10.68, 7.39], [0.0, 5.97, 8.25], [2.07, 8.99, 8.31], [0.0, 8.53, 8.1], [2.07, 7.02, 9.47], [2.07, 9.86, 10.07], [4.14, 8.93, 11.35], [2.07, 5.89, 11.14], [0.0, 5.76, 11.18], [2.07, 10.25, 12.66], [2.07, 7.32, 12.66], [0.0, 5.85, 14.12], [2.07, 8.78, 14.12], [0.0, 8.78, 14.12], [2.07, 7.32, 15.59], [2.07, 10.25, 15.59], [0.0, 8.78, 17.05], [2.07, 5.85, 17.05], [0.0, 5.85, 17.05], [2.07, 10.25, 18.51], [2.07, 7.32, 18.51], [0.0, 5.85, 19.98], [2.07, 8.78, 19.98], [0.0, 8.78, 19.98], [2.07, 7.32, 21.44], [2.07, 10.25, 21.44], [4.13, 8.91, 22.69], [2.06, 5.86, 22.93], [4.13, 5.83, 22.92], [2.06, 9.78, 24.04], [2.03, 6.81, 24.77], [4.11, 5.71, 25.79], [2.04, 8.77, 25.71], [4.1, 8.37, 25.89], [1.95, 10.36, 26.88], [2.07, 16.54, 7.39], [0.0, 11.83, 8.25], [2.07, 14.84, 8.31], [0.0, 14.39, 8.1], [2.07, 12.87, 9.47], [2.07, 15.71, 10.07], [4.14, 14.79, 11.35], [2.07, 11.74, 11.14], [0.0, 11.62, 11.18], [2.07, 16.1, 12.66], [2.07, 13.17, 12.66], [0.0, 11.71, 14.12], [2.07, 14.64, 14.12], [0.0, 14.64, 14.12], [2.07, 13.17, 15.59], [2.07, 16.1, 15.59], [0.0, 14.64, 17.05], [2.07, 11.71, 17.05], [0.0, 11.71, 17.05], [2.07, 16.1, 18.51], [2.07, 13.17, 18.51], [0.0, 11.71, 19.98], [2.07, 14.64, 19.98], [0.0, 14.64, 19.98], [2.07, 13.17, 21.44], [2.07, 16.1, 21.44], [0.05, 14.81, 22.79], [2.07, 11.72, 22.92], [4.14, 11.58, 22.94], [2.16, 15.74, 24.0], [2.08, 12.72, 24.71], [4.11, 11.71, 25.8], [2.16, 14.67, 25.7], [0.08, 14.54, 25.36], [2.02, 16.42, 26.67], [1.62, 6.4, 53.06], [1.62, 9.16, 53.09], [3.69, 10.46, 52.42], [3.69, 5.11, 52.41], [1.62, 3.16, 51.16], [1.62, 12.39, 51.16], [3.69, 6.39, 49.98], [3.69, 9.18, 49.99], [3.69, 14.09, 50.01], [3.69, 1.46, 50.02], [1.62, 0.37, 48.89], [1.62, 15.19, 48.88], [1.62, 10.26, 48.84], [1.62, 5.29, 48.83], [3.69, 3.32, 47.64], [3.69, 12.23, 47.64], [1.62, 6.41, 46.43], [1.62, 9.14, 46.43], [1.62, 14.06, 46.44], [1.62, 1.49, 46.44], [3.7, 0.36, 45.25], [3.68, 15.19, 45.25], [3.69, 10.27, 45.25], [3.69, 5.28, 45.24], [1.62, 3.38, 44.06], [1.62, 12.17, 44.06], [3.69, 6.41, 42.86], [3.69, 9.14, 42.86], [3.69, 14.06, 42.87], [3.69, 1.49, 42.87], [1.63, 0.36, 41.69], [1.61, 15.19, 41.68], [1.62, 10.27, 41.68], [1.62, 5.28, 41.68], [3.69, 3.38, 40.49], [3.69, 12.17, 40.49], [1.62, 6.41, 39.3], [1.62, 9.14, 39.3], [1.62, 14.06, 39.3], [1.62, 1.49, 39.31], [3.7, 0.36, 38.12], [3.68, 15.19, 38.12], [3.69, 10.27, 38.11], [3.69, 5.28, 38.11], [1.62, 3.38, 36.92], [1.62, 12.17, 36.92], [3.69, 6.41, 35.73], [3.69, 9.14, 35.73], [3.69, 14.06, 35.73], [3.69, 1.49, 35.74], [1.63, 0.36, 34.55], [1.61, 15.19, 34.55], [1.62, 10.27, 34.55], [1.62, 5.28, 34.54], [3.7, 3.52, 33.32], [3.67, 12.0, 33.22], [1.67, 6.3, 32.02], [1.62, 9.02, 32.18], [1.56, 13.96, 32.06], [1.64, 1.62, 32.24], [3.72, 0.63, 31.14], [3.61, 15.5, 31.77], [3.69, 10.02, 31.01], [3.75, 5.24, 30.87], [1.72, 3.75, 29.33], [1.62, 11.03, 29.17], [3.34, 13.37, 28.31], [3.8, 1.29, 28.6], [1.79, 17.22, 28.65], [1.28, 14.56, 29.29]], "relaxed_positions_A": [[2.07, 4.83, 7.39], [0.0, 0.12, 8.25], [2.07, 3.13, 8.31], [0.0, 2.68, 8.1], [2.07, 1.16, 9.47], [2.07, 4.01, 10.07], [4.14, 3.08, 11.35], [2.07, 0.03, 11.14], [0.0, 17.47, 11.18], [2.07, 4.39, 12.66], [2.07, 1.46, 12.66], [0.0, 0.0, 14.12], [2.07, 2.93, 14.12], [0.0, 2.93, 14.12], [2.07, 1.46, 15.59], [2.07, 4.39, 15.59], [0.0, 2.93, 17.05], [2.07, 0.0, 17.05], [0.0, 0.0, 17.05], [2.07, 4.39, 18.51], [2.07, 1.46, 18.51], [0.0, 0.0, 19.98], [2.07, 2.93, 19.98], [0.0, 2.93, 19.98], [2.07, 1.46, 21.44], [2.07, 4.39, 21.44], [0.01, 3.03, 22.79], [2.08, -0.0, 22.92], [0.02, 17.57, 22.88], [2.08, 4.03, 24.02], [2.05, 1.03, 24.7], [4.11, 17.42, 25.65], [2.07, 2.93, 25.67], [4.14, 2.85, 25.42], [1.99, 4.42, 26.99], [2.07, 10.68, 7.39], [0.0, 5.97, 8.25], [2.07, 8.99, 8.31], [0.0, 8.53, 8.1], [2.07, 7.02, 9.47], [2.07, 9.86, 10.07], [4.14, 8.93, 11.35], [2.07, 5.89, 11.14], [0.0, 5.76, 11.18], [2.07, 10.25, 12.66], [2.07, 7.32, 12.66], [0.0, 5.85, 14.12], [2.07, 8.78, 14.12], [0.0, 8.78, 14.12], [2.07, 7.32, 15.59], [2.07, 10.25, 15.59], [0.0, 8.78, 17.05], [2.07, 5.85, 17.05], [0.0, 5.85, 17.05], [2.07, 10.25, 18.51], [2.07, 7.32, 18.51], [0.0, 5.85, 19.98], [2.07, 8.78, 19.98], [0.0, 8.78, 19.98], [2.07, 7.32, 21.44], [2.07, 10.25, 21.44], [4.13, 8.85, 22.71], [2.06, 5.85, 22.96], [4.13, 5.91, 22.86], [2.06, 9.78, 24.04], [2.03, 6.78, 24.81], [4.1, 5.71, 25.96], [2.04, 8.76, 25.72], [4.1, 8.4, 25.85], [1.96, 10.37, 26.86], [2.07, 16.54, 7.39], [0.0, 11.83, 8.25], [2.07, 14.84, 8.31], [0.0, 14.39, 8.1], [2.07, 12.87, 9.47], [2.07, 15.71, 10.07], [4.14, 14.79, 11.35], [2.07, 11.74, 11.14], [0.0, 11.62, 11.18], [2.07, 16.1, 12.66], [2.07, 13.17, 12.66], [0.0, 11.71, 14.12], [2.07, 14.64, 14.12], [0.0, 14.64, 14.12], [2.07, 13.17, 15.59], [2.07, 16.1, 15.59], [0.0, 14.64, 17.05], [2.07, 11.71, 17.05], [0.0, 11.71, 17.05], [2.07, 16.1, 18.51], [2.07, 13.17, 18.51], [0.0, 11.71, 19.98], [2.07, 14.64, 19.98], [0.0, 14.64, 19.98], [2.07, 13.17, 21.44], [2.07, 16.1, 21.44], [0.06, 14.79, 22.8], [2.07, 11.71, 22.93], [4.14, 11.6, 22.92], [2.17, 15.75, 24.0], [2.07, 12.69, 24.72], [4.09, 11.64, 25.8], [2.16, 14.64, 25.7], [0.08, 14.57, 25.32], [2.01, 16.37, 26.68], [1.62, 6.45, 53.0], [1.63, 9.2, 53.02], [3.7, 10.5, 52.36], [3.69, 5.15, 52.35], [1.62, 3.2, 51.1], [1.62, 12.43, 51.1], [3.69, 6.43, 49.92], [3.7, 9.22, 49.93], [3.69, 14.13, 49.95], [3.69, 1.5, 49.95], [1.62, 0.41, 48.82], [1.62, 15.23, 48.82], [1.62, 10.3, 48.78], [1.62, 5.33, 48.77], [3.69, 3.36, 47.58], [3.69, 12.27, 47.57], [1.62, 6.45, 46.37], [1.63, 9.18, 46.37], [1.62, 14.1, 46.37], [1.63, 1.53, 46.38], [3.7, 0.4, 45.19], [3.69, 15.23, 45.19], [3.7, 10.31, 45.19], [3.69, 5.32, 45.18], [1.63, 3.42, 44.0], [1.62, 12.21, 44.0], [3.69, 6.45, 42.8], [3.7, 9.18, 42.8], [3.69, 14.1, 42.81], [3.7, 1.53, 42.81], [1.63, 0.4, 41.63], [1.62, 15.23, 41.62], [1.63, 10.31, 41.62], [1.62, 5.32, 41.61], [3.7, 3.42, 40.43], [3.69, 12.21, 40.43], [1.62, 6.45, 39.23], [1.63, 9.18, 39.24], [1.62, 14.1, 39.24], [1.63, 1.53, 39.24], [3.7, 0.4, 38.06], [3.69, 15.23, 38.05], [3.7, 10.31, 38.05], [3.69, 5.32, 38.05], [1.63, 3.42, 36.86], [1.62, 12.21, 36.86], [3.69, 6.45, 35.67], [3.7, 9.18, 35.67], [3.69, 14.1, 35.67], [3.7, 1.53, 35.68], [1.63, 0.4, 34.49], [1.62, 15.23, 34.49], [1.63, 10.31, 34.48], [1.62, 5.32, 34.48], [3.71, 3.6, 33.25], [3.68, 12.01, 33.16], [1.68, 6.33, 31.96], [1.64, 9.06, 32.15], [1.56, 13.98, 31.98], [1.65, 1.68, 32.17], [3.73, 0.68, 31.08], [3.6, 15.55, 31.73], [3.72, 10.04, 30.94], [3.76, 5.3, 30.76], [1.73, 3.72, 29.36], [1.67, 11.03, 29.16], [3.36, 13.41, 28.23], [3.8, 1.3, 28.51], [1.78, 17.23, 28.64], [1.31, 14.56, 29.28]], "largest_force_eV_per_A": 0.033}, "notes_on_the_results": {"warnings": ["SrZrO₃'s bare levels, and so the dipole, are those of its partly filled plane, and may be far from a real surface's. So may the line-up, where the crystals hardly bond.", "Alone, the slab of SrIn₂P₂ has states deep in its gap, as a face that isn't fully reconstructed does. Its bare levels, the dipole and the work may therefore be far from a real surface's, and so may the line-up where the crystals hardly bond.", "The joined cell has next to no gap in r²SCAN, so the offsets depend on how the states there are filled.", "The joined cell has rearranged, moving an atom of In in SrIn₂P₂ by 2.1 Å, and another search could end elsewhere."]}, "run_times": ["structure search with the learned potential PET-MAD and D3 (175 atoms): 342 s on 16 vCPUs (AMD EPYC).", "r²SCAN+rVV10 potentials and edges of a bulk crystal in our DFT code, 2 runs (5 to 10 atoms): 4 to 7 s each on 16 vCPUs (AMD EPYC, Intel Xeon).", "HSE06 band edges of a bulk crystal in our DFT code, 2 runs (5 to 10 atoms): 7 s each on 16 vCPUs (AMD EPYC).", "r²SCAN+rVV10 relaxation of a slab in our DFT code, 3 runs (70 to 175 atoms): 148 to 1,227 s each on 16 vCPUs (AMD EPYC).", "r²SCAN+rVV10 single point of a slab in our DFT code, 3 runs (70 to 175 atoms): 95 to 465 s each on 16 vCPUs (AMD EPYC, Intel Xeon)."]}